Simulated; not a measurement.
{"series": "Wet etching by HO₂⁻, keeping its O–O bond, with 3 further water molecules: Si(OH)₃ bound to N", "what_changes": "the group that leaves", "about": "These values are gathered from the members' own records, and the series may have further members that aren't given here. A pair of members is compared in the methods that have both. The methods disagree on it if two put it in opposite orders, each by more than any stated margin, and it's otherwise too close to tell if one is within that margin. Signs are counted likewise. A percentage is null where the mean size is within the margin. Agreement between methods doesn't show that they're right.", "quantities": [{"quantity": "the free-energy barrier at 25 °C, in kJ/mol, as the largest rise from the separate reactants, their complex or an intermediate", "methods_and_checks": ["Each cluster is a free molecule, whose name gives the bond that breaks after a dash, or as atoms 1 and 2 of its SMILES, and one step's rate isn't a film's etch rate. The functionals' values are def2-TZVPD single points by PySCF 2.15.1, in SMD water unless another continuum is named, on B3LYP-D4's structures, which a learned potential proposed, and with B3LYP-D4's vibrations. Any CCSD(T) is Psi4 1.11's DLPNO, with MP2's correction to the basis limit and ωB97M-V's solvation. The separate reactants are the cluster alone, and the etchant with its waters, each at 1 mol/L but for water, which is pure. Every method's barrier is along the path whose top is the lowest found by ωB97M-V, though it may start from a minimum beside that path, and every method's highest free energy is on that same path, which needn't be the lowest by the other methods. These calculations missed their check against measurements. ωB97M-V's barriers are 13 kJ/mol (17%) off on average for molecules in water, and order 49 of 53 clearly different pairs rightly, but its differences are about as far off as the measured ones are large. Against films' etch rates it's 27 kJ/mol (30%) off for Si, Ge and their compounds, and 44 (54%) too low for metals' oxides. It orders only 24 of 35 clear pairs of films rightly, and wrongly makes nitride faster than silica in dilute HF, and Ge slower than Si in H₂O₂."], "members": [{"member": "Si(OH)₃–NHSiH₃", "note": "Associative.", "ωB97M-V": 52.3, "PBE0-D3(BJ)": 52.5, "r²SCAN-D4": 45.4, "LC-ωPBE-D3(BJ)": 54.5, "CCSD(T)": 55.4, "ωB97M-V in C-PCM": 55.4}, {"member": "Si(OH)₃–N(SiH₃)₂", "note": "Associative.", "ωB97M-V": 69.1, "PBE0-D3(BJ)": 76.8, "r²SCAN-D4": 68.0, "LC-ωPBE-D3(BJ)": 72.4, "ωB97M-V in C-PCM": 69.0}, {"member": "Si(OH)₃–NHSi(OH)₃", "note": "Associative.", "ωB97M-V": 49.3, "PBE0-D3(BJ)": 47.6, "r²SCAN-D4": 41.2, "LC-ωPBE-D3(BJ)": 46.9, "ωB97M-V in C-PCM": 52.8}], "agreement": {"margin": 4.0, "all methods": {"on_each_member's_sign": {"agree": 3, "disagree": 0}, "on_each_pair's_order": {"agree": 2, "disagree": 0, "too_close_to_tell": 1}}, "PBE0-D3(BJ) against ωB97M-V": {"on_each_member's_sign": {"agree": 3, "disagree": 0}, "on_each_pair's_order": {"agree": 2, "disagree": 0, "too_close_to_tell": 1}, "mean_difference": 2.07, "mean_absolute_difference_as_percent_of_the_mean_size": 5.6, "mean_absolute_difference_in_changes_between_members_as_percent_of_their_mean_size": 47.5}, "r²SCAN-D4 against ωB97M-V": {"on_each_member's_sign": {"agree": 3, "disagree": 0}, "on_each_pair's_order": {"agree": 2, "disagree": 0, "too_close_to_tell": 1}, "mean_difference": -5.37, "mean_absolute_difference_as_percent_of_the_mean_size": 9.4, "mean_absolute_difference_in_changes_between_members_as_percent_of_their_mean_size": 35.4}, "LC-ωPBE-D3(BJ) against ωB97M-V": {"on_each_member's_sign": {"agree": 3, "disagree": 0}, "on_each_pair's_order": {"agree": 2, "disagree": 0, "too_close_to_tell": 1}, "mean_difference": 1.03, "mean_absolute_difference_as_percent_of_the_mean_size": 4.6, "mean_absolute_difference_in_changes_between_members_as_percent_of_their_mean_size": 28.8}, "ωB97M-V in C-PCM against ωB97M-V": {"on_each_member's_sign": {"agree": 3, "disagree": 0}, "on_each_pair's_order": {"agree": 2, "disagree": 0, "too_close_to_tell": 1}, "mean_difference": 2.17, "mean_absolute_difference_as_percent_of_the_mean_size": 3.9, "mean_absolute_difference_in_changes_between_members_as_percent_of_their_mean_size": 18.2}}}, {"quantity": "the path's highest free energy above the separate reactants at 25 °C, in kJ/mol", "methods_and_checks": ["Each cluster is a free molecule, whose name gives the bond that breaks after a dash, or as atoms 1 and 2 of its SMILES, and one step's rate isn't a film's etch rate. The functionals' values are def2-TZVPD single points by PySCF 2.15.1, in SMD water unless another continuum is named, on B3LYP-D4's structures, which a learned potential proposed, and with B3LYP-D4's vibrations. Any CCSD(T) is Psi4 1.11's DLPNO, with MP2's correction to the basis limit and ωB97M-V's solvation. The separate reactants are the cluster alone, and the etchant with its waters, each at 1 mol/L but for water, which is pure. Every method's barrier is along the path whose top is the lowest found by ωB97M-V, though it may start from a minimum beside that path, and every method's highest free energy is on that same path, which needn't be the lowest by the other methods. These calculations missed their check against measurements. ωB97M-V's barriers are 13 kJ/mol (17%) off on average for molecules in water, and order 49 of 53 clearly different pairs rightly, but its differences are about as far off as the measured ones are large. Against films' etch rates it's 27 kJ/mol (30%) off for Si, Ge and their compounds, and 44 (54%) too low for metals' oxides. It orders only 24 of 35 clear pairs of films rightly, and wrongly makes nitride faster than silica in dilute HF, and Ge slower than Si in H₂O₂."], "members": [{"member": "Si(OH)₃–NHSiH₃", "ωB97M-V": 52.3, "PBE0-D3(BJ)": 47.2, "r²SCAN-D4": 38.2, "LC-ωPBE-D3(BJ)": 54.5, "CCSD(T)": 55.4, "ωB97M-V in C-PCM": 50.7}, {"member": "Si(OH)₃–N(SiH₃)₂", "ωB97M-V": 65.4, "PBE0-D3(BJ)": 67.7, "r²SCAN-D4": 57.4, "LC-ωPBE-D3(BJ)": 70.9, "ωB97M-V in C-PCM": 62.6}, {"member": "Si(OH)₃–NHSi(OH)₃", "ωB97M-V": 45.5, "PBE0-D3(BJ)": 38.0, "r²SCAN-D4": 26.4, "LC-ωPBE-D3(BJ)": 46.9, "ωB97M-V in C-PCM": 39.4}], "agreement": {"margin": 4.0, "all methods": {"on_each_member's_sign": {"agree": 3, "disagree": 0}, "on_each_pair's_order": {"agree": 3, "disagree": 0}}, "PBE0-D3(BJ) against ωB97M-V": {"on_each_member's_sign": {"agree": 3, "disagree": 0}, "on_each_pair's_order": {"agree": 3, "disagree": 0}, "mean_difference": -3.43, "mean_absolute_difference_as_percent_of_the_mean_size": 9.1, "mean_absolute_difference_in_changes_between_members_as_percent_of_their_mean_size": 49.2}, "r²SCAN-D4 against ωB97M-V": {"on_each_member's_sign": {"agree": 3, "disagree": 0}, "on_each_pair's_order": {"agree": 3, "disagree": 0}, "mean_difference": -13.7, "mean_absolute_difference_as_percent_of_the_mean_size": 25.2, "mean_absolute_difference_in_changes_between_members_as_percent_of_their_mean_size": 55.8}, "LC-ωPBE-D3(BJ) against ωB97M-V": {"on_each_member's_sign": {"agree": 3, "disagree": 0}, "on_each_pair's_order": {"agree": 3, "disagree": 0}, "mean_difference": 3.03, "mean_absolute_difference_as_percent_of_the_mean_size": 5.6, "mean_absolute_difference_in_changes_between_members_as_percent_of_their_mean_size": 20.6}, "ωB97M-V in C-PCM against ωB97M-V": {"on_each_member's_sign": {"agree": 3, "disagree": 0}, "on_each_pair's_order": {"agree": 3, "disagree": 0}, "mean_difference": -3.5, "mean_absolute_difference_as_percent_of_the_mean_size": 6.4, "mean_absolute_difference_in_changes_between_members_as_percent_of_their_mean_size": 22.6}}}]}